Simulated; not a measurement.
{"reaction": "Ir(EtCp)(CO) + H2O → IrH(EtCp)(OH)(CO)", "what": "Oxidative addition in the gas: the metal inserts into the O–H bond of H2O.", "abbreviations": {"EtCp": "ethylcyclopentadienyl, C7H9"}, "about": "One reaction of two uncharged molecules in the gas. The first is a precursor for atomic layer or chemical vapour deposition, a fragment of one or the product of its earlier exchanges, and the other a co-reactant, etchant, by-product or radical that it may meet. Such reactions run where doses overlap, and are only analogues of those on a surface. The reaction was listed by rule, so the same pair may react faster in another way, and its molecules may never have been made. Each is taken as a monomer, though some, such as BH3 and many of Al's, dimerise. Formulas show which atoms are joined, and no multiple bonds.", "method": {"program": "PySCF 2.15.1, in Gaussian basis sets with density fitting. Elements beyond Kr have scalar-relativistic core potentials, and lighter ones no relativity.", "search": "The learned potential OrbMol-v2 searched each molecule's shapes, conformers and spins. It sought the path from random guesses with the bonds half made, and by drawing the free molecules together, and followed each saddle down on both sides. Isomers of one complex are taken to interconvert freely.", "structures": "The lowest few forms of each molecule and the lowest path's saddles were relaxed in ωB97X-D3(BJ), in def2-TZVP with def2-SVP on C and H. So were that path's intermediates, and the reactants' complex and the deepest one where the potential binds them by over 34 kJ/mol, in one whole spin. That functional also gave the harmonic vibrations (by finite differences), the dipoles, the Mayer bond orders and the Hirshfeld charges, whose free atoms are spherical, spin-restricted Hartree–Fock ones.", "energies": "Single points on those structures in def2-TZVPD, with no counterpoise correction. ωB97M-V is the main method, and each molecule has the spin that is lowest in it. Open shells are unrestricted, and so is a singlet saddle, pair's complex or molecule with a partly filled d shell, where ωB97X-D3(BJ) finds that lower. Those states were tested for stability only in that functional, from which the others start. The d⁰ molecules of Cr, Ru and Os were tested too, unless a doubt says otherwise, but are taken as open shells only where all four functionals prefer that by 8 kJ/mol or more, since exact exchange favours it. Other singlet molecules are restricted and untested. r²SCAN has no exact exchange, and usually puts barriers too low. Spin–orbit coupling is left out, but for the levels of free O, OH and halogen atoms, which are from separate first-order PBE0 runs in our DFT code.", "thermal_terms": "Ideal gases at 1 bar, of rigid rotors with unscaled harmonic vibrations, each in one conformer. The entropy of modes under about 100 cm⁻¹ is damped by Grimme's formula. All the methods share these terms.", "rates": "Transition-state theory from the free reactants over each saddle, with Eckart's tunnelling. That is in series with their meeting, as hard spheres 5 Å across, and with the products' parting, by detailed balance with such a meeting (or for a single product, with its falling apart at kT/h). They're forward rates, in the limit of high pressure, with any complex in a steady state. An error of 10 kJ/mol changes one eightfold at 300 °C. The shared entropies' error can be tenfold too, and isn't in the spread."}, "known_errors": ["Against measurements on small molecules, ωB97M-V missed three of our five marks. Its reaction enthalpies are off by 7 kJ/mol on average (8%) in 27 cases with no transition metal, which passed, and by 20 (24%) in 14 with one, which missed. Its 16 rates of abstraction are off threefold on average, which passed. Its 12 other rates are off twentyfold, and their changes between like cases by 106%, which missed. The worst are its only two of transition metals: Ti(NMe2)4 with NH3 is ten million times too slow, for no known reason, and Fe(CO)4 with H2, which changes spin, 20,000 times too fast. Its 20 activation energies are off by 7 kJ/mol (42%), which missed. In that order CCSD(T), which lacks that Ti case, is off by 6%, 16%, elevenfold, eightfold and 21%. Four more cases have no calculated rate. Nearly all the rates are of silanes and germanes, and none is of Mo, W, Ru, Rh or Ir, nor of an exchange between centres, a silylation, an addition to an oxo or a transfer of O.", "In 47 random cases with a rate, most of them small, a separate search from other random starts gave one over ten times higher in 1 (2%), by 300,000 times, and over ten times lower in 2.", "DFT refines only the potential's lowest saddle for a stage, unless that fails. "], "molecules": {"Ir(EtCp)(CO)": {"spin": "triplet", "other_spins_over_it_kJ_mol": {"singlet, as one determinant that mixes spins (⟨S²⟩ is 0.46 in ωB97M-V), so the pure spin's gap can be twice this": {"ωB97M-V": 6.8, "PW6B95-D3(BJ)": 3.1, "PBE0-D3(BJ)": 6.2, "r²SCAN-D4": 9.1}}, "charges_e": ["Ir +0.02"], "dipole_D": 3.22, "symmetry_number": 1}, "H2O": {"spin": "singlet", "reacting_bonds": ["O–H 0.96 Å, order 1.00"], "dipole_D": 2.05, "symmetry_number": 2}, "IrH(EtCp)(OH)(CO)": {"spin": "singlet", "reacting_bonds": ["Ir–O 2.03 Å, order 0.75", "Ir–H 1.58 Å, order 0.88"], "charges_e": ["Ir +0.19"], "dipole_D": 3.65, "symmetry_number": 1}}, "the_parted_bond_in_the_product": "O–H 2.47 Å, order 0.00", "reaction_enthalpy_at_298_K_kJ_mol": {"ωB97M-V": -138.3, "PW6B95-D3(BJ)": -131.2, "PBE0-D3(BJ)": -131.2, "r²SCAN-D4": -139.9, "range": "8.7 kJ/mol, 6% of their mean size", "signs": "agree"}, "of_which_zero_point_kJ_mol": 6.4, "reaction_entropy_at_298_K_J_mol_K": -171.1, "ωB97M-V_reaction_free_energy_at_1_bar_kJ_mol": {"100 °C": -74.4, "200 °C": -57.3, "300 °C": -40.4, "400 °C": -23.6}, "paths": [{"whole_spin": "singlet", "tries": 312, "path": "The lowest found. A lower one may exist.", "stages": [{"saddle_between": "the reactants' complex and the product, by descents in DFT", "imaginary_mode_cm-1": "1305i", "enthalpy_over_the_free_reactants_at_298_K_kJ_mol": {"ωB97M-V": -29.3, "PW6B95-D3(BJ)": -28.7, "PBE0-D3(BJ)": -33.1, "r²SCAN-D4": -41.6, "range": "12.9 kJ/mol, 39% of their mean size", "signs": "agree"}, "of_which_zero_point_kJ_mol": 0.5, "entropy_at_298_K_J_mol_K": -171.7, "parting": ["O–H 1.31 Å, order 0.38"], "forming": ["Ir–O 2.14 Å, order 0.48", "Ir–H 1.67 Å, order 0.57"], "charge_on_the_first_reactants_atoms_e": 0.05, "structure_Å": "Ir 0.00 0.00 0.00; C 3.32 -1.93 0.51; H 4.14 -2.29 1.16; H 3.21 -0.85 0.65; H 3.63 -2.12 -0.53; C 2.02 -2.65 0.85; H 2.13 -3.74 0.67; H 1.78 -2.54 1.92; C 0.83 -2.18 0.05; C 0.87 -1.63 -1.29; H 1.76 -1.51 -1.90; C -0.47 -1.33 -1.69; H -0.79 -0.95 -2.66; C -1.32 -1.62 -0.56; H -2.41 -1.53 -0.55; C -0.52 -2.23 0.47; H -0.88 -2.60 1.43; C -1.19 1.29 0.54; O -1.96 2.09 0.86; O 1.71 1.09 0.66; H 1.42 1.75 1.30; H 1.00 1.26 -0.43"}]}, {"whole_spin": "triplet", "tries": 276, "path": "The lowest found. A lower one may exist.", "stages": [{"saddle_between": "the reactants' complex and the product, by descents in DFT", "imaginary_mode_cm-1": "180i", "enthalpy_over_the_free_reactants_at_298_K_kJ_mol": {"ωB97M-V": 125.5, "PW6B95-D3(BJ)": 117.9, "PBE0-D3(BJ)": 116.5, "r²SCAN-D4": 99.9, "range": "25.6 kJ/mol, 22% of their mean size", "signs": "agree"}, "of_which_zero_point_kJ_mol": -6.4, "entropy_at_298_K_J_mol_K": -142.8, "parting": ["O–H 2.00 Å, order 0.12"], "forming": ["Ir–O 2.81 Å, order 0.20", "Ir–H 1.61 Å, order 0.82"], "charge_on_the_first_reactants_atoms_e": 0.16, "spin_on_them": 1.17, "structure_Å": "Ir 0.00 0.00 0.00; C 2.38 -0.31 3.14; H 2.43 -1.39 3.35; H 1.34 0.03 3.24; H 2.98 0.21 3.90; C 2.89 0.02 1.74; H 2.90 1.10 1.59; H 3.94 -0.33 1.63; C 2.09 -0.60 0.63; C 2.09 -0.20 -0.75; H 2.66 0.64 -1.15; C 1.30 -1.12 -1.50; H 1.11 -1.07 -2.57; C 0.73 -2.06 -0.59; H 0.08 -2.89 -0.85; C 1.22 -1.74 0.72; H 0.98 -2.28 1.63; C -1.56 -0.03 1.00; O -2.50 -0.06 1.66; O 0.60 2.08 1.79; H -0.04 1.61 -0.04; H -0.22 2.59 1.71"}]}], "rates": {"whole_spin": "singlet", "°C": [100, 200, 300, 400], "log10_rate_constant_cm3_per_molecule_and_s": {"ωB97M-V": [-11.3, -12.0, -12.4, -12.6], "PW6B95-D3(BJ)": [-11.4, -12.0, -12.4, -12.7], "PBE0-D3(BJ)": [-10.8, -11.5, -12.0, -12.3], "r²SCAN-D4": [-9.7, -10.6, -11.2, -11.7], "range": [1.7, 1.4, 1.2, 1.0]}, "ωB97M-V_log10_chance_per_collision": [-2.0, -2.7, -3.2, -3.5], "ωB97M-V_limited_at_300_°C_by": "a saddle", "ωB97M-V_tunnelling_factor_at_the_highest_saddle": [1.0, 1.0, 1.0, 1.0]}, "doubts": ["A single product has to lose its energy in collisions, so at a reactor's low pressure the rate can be far lower, or the product may fall apart in another way.", "An open 5d shell has strong spin–orbit coupling, which is left out, and can move these energies by tens of kJ/mol.", "Some of these results are doubtful; see the notes after them."], "notes_on_the_results": {"doubts": ["The rate is the singlet path's, which the reactants in their lowest spins can reach only by a change of spin. That crossing wasn't calculated, and can make it far slower.", "The triplet path, which the reactants enter with no crossing, gives a log10 rate constant of -25.0 at 300 °C in ωB97M-V, which is what would remain if they never crossed on the way in.", "Its highest saddle lies below the free reactants in electronic energy, where transition-state theory overstates the rate. No barrier was sought on the way into the complex before it."]}, "run_times": ["search over shapes, conformers and spins, with the learned potential OrbMol-v2, 3 runs (3 to 22 atoms): 13 to 244 s each on 4 vCPUs (AMD EPYC, Intel Xeon).", "ωB97X-D3(BJ) relaxations and vibrations, and single points in four functionals, in PySCF (19 atoms): 2,675 s on 16 vCPUs (AMD EPYC).", "ωB97X-D3(BJ) relaxations and vibrations, and single points in four functionals, in PySCF (3 atoms): 18 s on 4 vCPUs (AMD EPYC).", "ωB97X-D3(BJ) relaxations and vibrations, and single points in four functionals, in PySCF (22 atoms): 4,671 s on 8 vCPUs (AMD EPYC).", "search for a reaction's path, with the learned potential OrbMol-v2, 6 runs (22 atoms): 424 to 1,263 s each on 16 vCPUs (AMD EPYC, Intel Xeon).", "ωB97X-D3(BJ) saddle search and vibrations, and single points in four functionals, in PySCF, 2 runs (22 atoms): 4,437 to 6,572 s each on 8 vCPUs (AMD EPYC, Intel Xeon)."]}